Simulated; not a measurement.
{"subject": "Segregation of Ni to the Σ5 (310)[001] symmetric tilt boundary of Ag (fcc)", "series": ["Guests at the Σ5 (310)[001] symmetric tilt boundary of Ag (fcc), in which the guest changes", "Ni at the grain boundaries of Ag (fcc), in which the boundary changes", "Ni at the Σ5 (310)[001] symmetric tilt boundary of fcc metals, in which the host changes"], "method": "Plane-wave PAW r²SCAN, at a cutoff of 480 eV, with no spin–orbit coupling, zero-point energy or entropy. The periodic cell has 160 sites and one guest for every 1.07 nm² of the boundary, 10.5 Å from its images. Its size is fixed, and its second boundary, whose atoms are held, is 13.4 Å away. The learned potential PET-MAD proposed forms at the boundary from 22 starts. r²SCAN relaxed 7 of those forms, mostly the likeliest to be lowest. The perfect crystal, in a cell of 108 sites, was searched likewise. The starts had the guest both on sites and in holes, and an atom that it replaces goes to the perfect crystal. A guest beside a vacancy wasn't tried, and a large one may lie lower there. Relaxations ran to 0.015 eV/Å, looser than the program's default, on 4 k-points with a Gaussian smearing of 0.25 eV. Each energy is a single point on 19 k-points, at a smearing of 0.15 eV, with a search for lower electronic states, extrapolated to no smearing. In those the program solves a few k-points and interpolates to the rest, which isn't its default, and the search's trials take a coarser mesh. The other cells' meshes are about as dense. The other methods are such single points on r²SCAN's lowest structures, scaled to their own volume of Ag: PBEsol (360 eV, lengths × 0.9869) and RPBE (360 eV, lengths × 1.0255). Neighbours are an element's atoms up to 1.25 times as far as its nearest. A segregation energy is a form's energy less that of the guest's lowest form in the perfect crystal, so a negative one means that the boundary binds it. Whether the guest would dissolve or precipitate isn't tested.", "known_errors": "In our tests on 14 cases in metals, twice the area moved the lowest segregation energy by 0.04 eV on average (6% of the mean size, and at most 0.20 eV), and the change in the work of separation by 0.05 eV on average (5% of the mean size, and at most 0.39 eV). Harder searches on other potentials found a form over 0.05 eV lower, in the bulk or at the boundary, in none of 40 random cases, and on the faces in 1 of 40.", "lab_check": "This sort missed its lab check, of segregation energies in metals. Differences between guests' enthalpies in one metal were off by 0.43 eV, or 139% of their measured size. The median of three of our higher-energy boundaries stood for a polycrystal. Ours is the lowest site's energy at 0 K, while a measurement is made hot, and averages over many sites.", "clean_boundary": {"method": "r²SCAN", "crystal": "fcc", "sigma": 5, "disorientation_deg": 36.87, "energy_J_m2": 0.552, "excess_volume_A": 0.39, "work_of_separation_J_m2": 1.64, "roomiest_hole_radius_A": 2.33, "roomiest_hole_radius_in_the_bulk_A": 2.05, "repeat_in_coincidence_cells": 1, "found_by": "A search of 2,665 trials on interatomic potentials, ranked by the learned PET-MAD, varied the grains' slide, the boundary's number of atoms and its repeat, at the crystal's composition. r²SCAN relaxed the lowest candidates, and this is the lowest of those that ended soundly, or the simplest that ties with it."}, "in_the_perfect_crystal": [{"form": "in place of Ag", "r²SCAN": {"site_without_the_guest": {"neighbours": "12 Ag at a mean 2.90 Å", "Voronoi_volume_A3": 17.3}, "guest_to_neighbours_A": {"Ag": [2.84, 2.84, 2.84, 2.84, 2.84, 2.84, 2.84, 2.84, 2.84, 2.84, 2.84, 2.84]}, "guest_Voronoi_volume_A3": 16.2, "largest_move_of_the_host_A": 0.06, "guest_Bader_charge_e": 0.05, "guest_Hirshfeld_moment_muB": 0.0}, "PBEsol": {"guest_Hirshfeld_moment_muB": 0.0}, "RPBE": {"guest_Hirshfeld_moment_muB": 0.0}}], "at_the_boundary": [{"form": "interstitial, on the plane", "such_places_per_nm2": 3.75, "r²SCAN": {"nearest_site_of_the_clean_cell_A": 2.31, "guest_to_neighbours_A": {"Ag": [2.52, 2.52, 2.56, 2.6, 2.6, 2.6, 2.6, 2.77, 2.77]}, "guest_Voronoi_volume_A3": 14.0, "largest_move_of_the_host_A": 0.23, "guest_Bader_charge_e": 0.0, "guest_Hirshfeld_moment_muB": 0.0, "segregation_energy_eV": -0.31}, "PBEsol": {"guest_Hirshfeld_moment_muB": 0.0}, "RPBE": {"guest_Hirshfeld_moment_muB": 0.0}}, {"form": "in place of Ag, on the plane", "such_places_per_nm2": 3.75, "r²SCAN": {"site_without_the_guest": {"neighbours": "10 Ag at a mean 2.85 Å", "Voronoi_volume_A3": 17.5}, "guest_to_neighbours_A": {"Ag": [2.67, 2.67, 2.67, 2.67, 2.68, 2.68, 2.76, 2.76, 2.83, 2.83]}, "guest_Voronoi_volume_A3": 15.3, "largest_move_of_the_host_A": 0.21, "guest_Bader_charge_e": 0.01, "guest_Hirshfeld_moment_muB": 0.0, "segregation_energy_eV": -0.05}}, {"form": "in place of Ag, 1.3 Å from the plane", "such_places_per_nm2": 7.51, "r²SCAN": {"site_without_the_guest": {"neighbours": "10 Ag at a mean 2.86 Å", "Voronoi_volume_A3": 18.1}, "guest_to_neighbours_A": {"Ag": [2.55, 2.65, 2.69, 2.69, 2.7, 2.79, 2.79, 2.79, 2.91, 2.91]}, "guest_Voronoi_volume_A3": 15.9, "largest_move_of_the_host_A": 0.25, "guest_Bader_charge_e": 0.03, "guest_Hirshfeld_moment_muB": 0.0, "segregation_energy_eV": -0.03}}, {"form": "in place of Ag, 3.8 Å from the plane (the tightest site)", "such_places_per_nm2": 7.51, "r²SCAN": {"site_without_the_guest": {"neighbours": "12 Ag at a mean 2.90 Å", "Voronoi_volume_A3": 17.3}, "guest_to_neighbours_A": {"Ag": [2.71, 2.81, 2.82, 2.82, 2.83, 2.83, 2.83, 2.83, 2.87, 2.88, 2.89, 2.89]}, "guest_Voronoi_volume_A3": 16.1, "largest_move_of_the_host_A": 0.12, "guest_Bader_charge_e": 0.06, "guest_Hirshfeld_moment_muB": 0.0, "segregation_energy_eV": 0.0}}, {"form": "in place of Ag, 3.1 Å from the plane", "such_places_per_nm2": 7.51, "r²SCAN": {"site_without_the_guest": {"neighbours": "12 Ag at a mean 2.93 Å", "Voronoi_volume_A3": 17.6}, "guest_to_neighbours_A": {"Ag": [2.68, 2.68, 2.74, 2.74, 2.75, 2.78, 2.86, 2.86, 2.86, 2.87, 3.02]}, "guest_Voronoi_volume_A3": 16.1, "largest_move_of_the_host_A": 0.26, "guest_Bader_charge_e": 0.05, "guest_Hirshfeld_moment_muB": 0.0, "segregation_energy_eV": 0.03}}, {"form": "on a site of Ag, whose atom it has pushed into a hole, 1.8 Å from the plane", "such_places_per_nm2": 7.51, "r²SCAN": {"site_without_the_guest": {"neighbours": "11 Ag at a mean 2.92 Å", "Voronoi_volume_A3": 18.6}, "guest_off_that_site_A": 0.41, "guest_to_neighbours_A": {"Ag": [2.52, 2.6, 2.65, 2.65, 2.76, 2.76, 2.77, 2.77, 2.95, 3.02]}, "guest_Voronoi_volume_A3": 15.6, "largest_move_of_the_host_but_for_the_pushed_atom_A": 0.52, "guest_Bader_charge_e": 0.05, "guest_Hirshfeld_moment_muB": 0.0, "segregation_energy_eV": 0.09}}, {"form": "in place of Ag, 0.7 Å from the plane (the roomiest site)", "such_places_per_nm2": 3.75, "r²SCAN": {"site_without_the_guest": {"neighbours": "14 Ag at a mean 3.16 Å", "Voronoi_volume_A3": 21.5}, "guest_off_that_site_A": 0.73, "guest_to_neighbours_A": {"Ag": [2.75, 2.77, 2.77, 2.79, 2.79, 2.79, 2.82, 2.82, 3.42, 3.43]}, "guest_Voronoi_volume_A3": 19.7, "largest_move_of_the_host_A": 0.16, "guest_Bader_charge_e": 0.07, "guest_Hirshfeld_moment_muB": 0.18, "segregation_energy_eV": 0.58}}], "lowest_form": {"segregation_energy_eV": {"r²SCAN": -0.31, "PBEsol": -0.28, "RPBE": -0.26}, "agreement": "The methods agree on the sign. In r²SCAN, PBEsol and RPBE the boundary binds the guest. They span 0.05 eV, or 16% of the largest."}, "cohesion": {"method": "The cell is parted at the weakest cut that was found for the clean boundary (others may be as weak) by 13 Å of vacuum, with a dipole correction, and relaxed. The change in the work of separation is the guest's energy on the faces less that in its lowest form at the boundary (Rice and Wang's measure), so a positive one strengthens it and a negative one embrittles it. This is ideal brittle parting, with no plasticity, and it matters only as far as the guest gathers there. r²SCAN relaxed 4 of the potential's forms on the faces.", "lab_check": "This sort passed its lab check, of the sign of a guest's effect on cohesion in metals. Most of those measurements are loose, and the size of the change is unchecked.", "with_the_guest_in_its_lowest_form_on_or_just_under_either_face": {"form": "in place of Ag, 2.5 Å beneath the outermost plane of a face", "r²SCAN": {"site_without_the_guest": {"neighbours": "12 Ag at a mean 2.89 Å", "Voronoi_volume_A3": 17.1}, "guest_to_neighbours_A": {"Ag": [2.64, 2.79, 2.79, 2.79, 2.8, 2.83, 2.83, 2.83, 2.84, 2.84, 2.96, 2.96]}, "guest_Voronoi_volume_A3": 15.9, "largest_move_of_the_host_A": 0.13, "guest_Bader_charge_e": 0.08, "guest_Hirshfeld_moment_muB": 0.0, "change_in_work_function_eV": 0.0, "segregation_energy_eV": -0.05}, "PBEsol": {"guest_Hirshfeld_moment_muB": 0.0}, "RPBE": {"guest_Hirshfeld_moment_muB": 0.0}, "change_in_work_of_separation_eV_per_guest": {"r²SCAN": 0.25, "PBEsol": 0.25, "RPBE": 0.21}, "at_this_coverage": {"r²SCAN": {"J_m2": 0.04, "percent_of_the_clean_work": 2.3}}, "agreement": "The methods agree on the sign. In r²SCAN, PBEsol and RPBE it raises the work of separation of the boundary. They span 0.04 eV, or 16% of the largest."}, "with_the_guest_left_where_that_cut_finds_it": {"form": "added, 0.3 Å beyond the outermost plane of a face", "r²SCAN": {"guest_to_neighbours_A": {"Ag": [2.53, 2.6, 2.6, 2.67, 2.71, 2.71]}, "largest_move_of_the_host_A": 0.18, "guest_Bader_charge_e": 0.09, "guest_Hirshfeld_moment_muB": 0.95, "change_in_work_function_eV": 0.05, "segregation_energy_eV": 0.35}, "PBEsol": {"guest_Hirshfeld_moment_muB": 0.0}, "RPBE": {"guest_Hirshfeld_moment_muB": 0.31}, "change_in_work_of_separation_eV_per_guest": {"r²SCAN": 0.66, "PBEsol": 0.74, "RPBE": 0.68}, "at_this_coverage": {"r²SCAN": {"J_m2": 0.1, "percent_of_the_clean_work": 6.0}}, "agreement": "The methods agree on the sign. In r²SCAN, PBEsol and RPBE it raises the work of this parting, which isn't the easiest. They span 0.08 eV, or 11% of the largest."}}, "structure": {"about": "The lowest form at the boundary, relaxed in r²SCAN, in Å, from the guest outwards. The boundary is normal to z.", "cell": [[8.21, 6.491, 0.0], [-8.21, 6.491, 0.0], [0.0, 0.0, 26.749]], "atoms": "Ni 0.00 0.00 0.00; Ag 0.00 1.53 2.00; Ag 0.00 1.52 -2.01; Ag 0.00 -2.56 -0.03; Ag -2.15 -0.59 1.33; Ag 2.15 -0.59 1.33; Ag 2.15 -0.59 -1.35; Ag -2.15 -0.59 -1.35; Ag 1.93 1.98 -0.01; Ag -1.93 1.98 -0.01; Ag 0.00 -1.20 3.04; Ag 0.00 -1.20 -3.06; Ag 0.00 4.23 0.00; Ag -2.07 0.80 3.81; Ag 2.07 0.80 3.81; Ag -2.07 0.80 -3.82; Ag 2.07 0.80 -3.82; Ag -2.07 -3.13 2.43; Ag 2.07 -3.13 2.43; Ag 2.07 -3.13 -2.44; Ag -2.07 -3.13 -2.44; Ag -2.08 3.40 2.43; Ag 2.08 3.40 2.43; Ag -2.08 3.39 -2.44; Ag 2.08 3.39 -2.44; Ag -4.08 1.45 1.80; Ag 4.08 1.45 1.79; Ag -4.08 1.45 -1.81; Ag 4.08 1.45 -1.81; Ag 4.20 -2.43 -0.01; Ag -4.20 -2.43 -0.01; Ag -2.09 -4.49 -0.01; Ag 2.09 -4.49 -0.01; Ag 0.00 2.76 4.48; Ag 0.00 2.76 -4.49; Ag -4.12 -1.20 3.17; Ag 4.12 -1.20 3.16; Ag 4.12 -1.20 -3.17; Ag -4.12 -1.20 -3.18; Ag 0.00 -5.07 1.78; Ag 0.00 -5.07 -1.79; Ag 0.00 0.13 5.70; Ag 0.00 0.13 -5.71; Ag -2.03 -1.82 5.04; Ag 2.04 -1.82 5.04; Ag -2.04 -1.82 -5.05; Ag 2.04 -1.82 -5.05; Ag 0.00 -3.76 4.39; Ag 0.00 -3.76 -4.41; Ag 0.00 5.28 3.10; Ag 0.00 5.28 -3.12; Ag -6.13 -0.55 1.32; Ag 6.13 -0.55 1.32; Ag 6.13 -0.55 -1.33; Ag -6.13 -0.55 -1.33; Ag -4.11 2.72 4.42; Ag 4.11 2.72 4.42; Ag -4.11 2.72 -4.43; Ag 4.11 2.72 -4.43; Ag -2.05 2.08 6.39; Ag 2.06 2.08 6.39; Ag -2.05 2.08 -6.40; Ag 2.06 2.08 -6.40; Ag -4.11 0.13 5.74; Ag 4.11 0.13 5.74; Ag -4.11 0.13 -5.75; Ag 4.11 0.13 -5.75; Ag -2.04 4.68 5.07; Ag 2.05 4.68 5.07; Ag 2.05 4.67 -5.08; Ag -2.05 4.67 -5.08; Ag -6.16 0.80 3.79; Ag 6.16 0.80 3.78; Ag -6.16 0.80 -3.79; Ag 6.16 0.80 -3.80; Ag 0.00 -2.47 7.00; Ag 0.00 -2.47 -7.01; Ag -2.04 -0.52 7.65; Ag 2.05 -0.52 7.65; Ag -2.04 -0.52 -7.66; Ag 2.05 -0.52 -7.66; Ag -2.04 -4.41 6.37; Ag 2.05 -4.41 6.37; Ag -2.04 -4.41 -6.38; Ag 2.05 -4.41 -6.38; Ag 0.00 4.04 7.04; Ag 0.00 4.03 -7.05; Ag 0.00 1.44 8.32; Ag 0.00 1.44 -8.33; Ag -4.09 -2.46 7.01; Ag 4.10 -2.46 7.01; Ag -4.10 -2.46 -7.02; Ag 4.10 -2.46 -7.02; Ag 0.00 -6.36 5.72; Ag 0.00 -6.36 -5.73; Ag -4.10 1.44 8.33; Ag 4.11 1.44 8.33; Ag -4.11 1.44 -8.34; Ag 4.11 1.44 -8.34; Ag 0.00 -1.18 9.59; Ag 0.00 -1.19 -9.60; Ag -2.05 -3.10 8.96; Ag 2.05 -3.11 8.96; Ag -2.05 -3.11 -8.97; Ag 2.05 -3.11 -8.97; Ag 0.00 -5.05 8.33; Ag 0.00 -5.05 -8.34; Ag -2.05 3.39 8.97; Ag 2.06 3.39 8.97; Ag -2.05 3.38 -8.98; Ag 2.06 3.38 -8.98; Ag -6.15 -0.51 7.66; Ag 6.16 -0.51 7.66; Ag -6.15 -0.51 -7.67; Ag 6.16 -0.51 -7.67; Ag -2.05 0.82 10.25; Ag 2.06 0.82 10.25; Ag -4.10 -1.18 9.59; Ag -2.05 0.82 -10.26; Ag 2.06 0.82 -10.26; Ag 4.11 -1.18 9.59; Ag -4.10 -1.18 -9.60; Ag 4.10 -1.18 -9.60; Ag 0.01 5.31 9.60; Ag 0.00 5.31 -9.61; Ag 0.01 2.73 10.95; Ag 0.00 2.73 -10.96; Ag 0.01 -3.76 10.95; Ag 0.00 -3.76 -10.96; Ag -2.05 -1.82 11.57; Ag 2.06 -1.82 11.57; Ag -2.05 -1.82 -11.58; Ag 2.06 -1.82 -11.58; Ag -6.15 0.82 10.26; Ag 6.16 0.82 10.26; Ag -6.15 0.82 -10.26; Ag 6.16 0.82 -10.26; Ag -4.10 2.73 10.95; Ag 4.11 2.73 10.95; Ag -4.10 2.73 -10.96; Ag 4.11 2.73 -10.96; Ag 0.00 0.17 12.05; Ag 0.00 0.17 -12.05; Ag -2.05 4.67 11.57; Ag 2.06 4.67 11.57; Ag -2.05 4.67 -11.58; Ag 2.06 4.67 -11.58; Ag -4.10 0.17 12.05; Ag 4.11 0.17 12.05; Ag -4.10 0.17 -12.05; Ag 4.11 0.17 -12.05; Ag 0.00 -2.42 13.37; Ag 0.00 -6.32 12.05; Ag 0.00 -6.32 -12.05; Ag -2.05 1.96 13.37; Ag 2.06 1.96 13.37; Ag 0.00 4.07 13.37; Ag -4.10 -2.42 13.37; Ag 4.11 -2.42 13.37; Ag -2.05 -4.53 13.37; Ag 2.06 -4.53 13.37"}, "run_times": ["relaxations with the learned potential PET-MAD, which propose the guest's sites, 3 runs (108 to 160 atoms): 98 to 232 s each on 16 vCPUs (AMD EPYC).", "r²SCAN relaxation, 3 runs (108 atoms): 84 to 341 s each on 8 vCPUs (AMD EPYC).", "r²SCAN relaxation, in which at least one calculation stopped for want of memory: 371 s on 8 vCPUs (AMD EPYC).", "r²SCAN relaxation, 10 runs (109 to 161 atoms): 160 to 695 s each on 16 vCPUs (AMD EPYC, Intel Xeon).", "r²SCAN single point, with a search for lower electronic states, in the DFT code, 3 runs (108 to 161 atoms): 37 to 57 s each on one H100.", "PBEsol stresses of the perfect crystal, for its lattice, in the DFT code (1 atoms): 7 s on 16 vCPUs (AMD EPYC).", "PBEsol single point, with a search for lower electronic states, in the DFT code, 3 runs (108 to 160 atoms): 24 to 41 s each on one H100.", "PBEsol single point, with a search for lower electronic states, in the DFT code, 3 runs (108 to 161 atoms): 20 to 31 s each on one H200.", "RPBE stresses of the perfect crystal, for its lattice, in the DFT code (1 atoms): 5 s on 16 vCPUs (AMD EPYC).", "RPBE single point, with a search for lower electronic states, in the DFT code, 3 runs (108 to 161 atoms): 12 to 35 s each on one H100.", "r²SCAN relaxation, 3 runs (160 atoms): 10 to 20 s each on one H200.", "r²SCAN single point, with a search for lower electronic states, in the DFT code (160 atoms): 933 s on 16 vCPUs (AMD EPYC).", "r²SCAN single point, with a search for lower electronic states, in the DFT code, 7 runs (160 to 161 atoms): 44 to 61 s each on one H200.", "RPBE single point, with a search for lower electronic states, in the DFT code, 2 runs (160 atoms): 24 to 33 s each on one H200.", "r²SCAN relaxation, 5 runs (159 to 160 atoms): 15 to 36 s each on one H100.", "r²SCAN relaxation, 3 runs (160 to 161 atoms): 1,789 to 3,301 s each on 32 vCPUs (Intel Xeon).", "r²SCAN single point, with a search for lower electronic states, in the DFT code, 3 runs (160 to 161 atoms): 1,640 to 17,627 s each on 60 vCPUs (Intel Xeon).", "RPBE single point, with a search for lower electronic states, in the DFT code (160 atoms): 1,124 s on 16 vCPUs (Intel Xeon).", "PBEsol single point, with a search for lower electronic states, in the DFT code (161 atoms): 1,543 s on 32 vCPUs (Intel Xeon).", "RPBE single point, with a search for lower electronic states, in the DFT code (161 atoms): 885 s on 32 vCPUs (Intel Xeon)."]}